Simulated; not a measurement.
{"material": "P6₃/mcm Hf₅Al₃N(0001) on Fm-3m GeTe(111)", "family": "metals on semiconductors and insulators", "design": {"substrate": "GeTe Fm-3m", "film": "Hf5Al3N", "fit": 1}, "method": "One abrupt interface between two stoichiometric slabs in vacuum, at 0 K, with the film strained to the substrate. Indices are on the axes of each space group's standard setting. Each crystal was relaxed beforehand in r²SCAN+rVV10 in VASP. The learned potential PET-MAD ranked its faces and endings, and with D3 chose the arrangement, and but for magnetic metals and some other magnets set the film's thinning and inner displacements and each slab's far face, which DFT holds as they are. r²SCAN+rVV10 in our DFT code (PAW, 480 eV, dipole correction) relaxed up to 6 Å on each side of the interface, and the same atoms of each slab alone, for up to three pairs of endings. The values are those of the pair with the highest work of separation less the cost of its two cuts, which is the potential's less what the bare slabs gain in DFT. Band edges are those of the unstrained bulk crystals in HSE06, plus any spin–orbit shift from r²SCAN in VASP, lined up by the atoms' potentials in each slab's middle, and followed to the interface along any field there.", "check_against_measurements": {"summary": "The barriers were compared with published measurements on 249 pairs, whatever face was measured and with a pair's two barriers related by its measured gap, and were 0.45 eV off for electrons and 0.53 for holes (root mean square), with the largest misses on wide gaps. Their differences between two substrates under one metal beat predicting none, though for electrons only narrowly without the gaps of over 5 eV, but those between two metals on one substrate didn't: they were 0.44 eV off against 0.38, though 70% of those measured at 0.2 eV or more had the right sign. The works were compared with those of 62 pairs, mostly from liquid drops on ceramics or glass and then raised by 28% (the median by which the solid metals' calculated surface energies exceed their liquids' measured surface tensions), and were 0.76 J/m² too high on average, most of all on nitrides, SiC and diamond, and their differences were worse than predicting none (1.04 against 0.54 J/m²). The dipole is unchecked. Where two metals' barriers were calculated to differ by 0.65 eV or more, the measured difference was typically a third of that, so a ranking of metals is the calculation's, and may not hold in real contacts. The 25 electron barriers that were calculated at 0.6 eV or less, with 1.5 eV or more for holes, were 0.5 eV too low on average. About a fifth of the library was added after this comparison: most of its magnets, ordered alloys and semimetals, every crystal of over 24 atoms, and those with Pr, Nd or a noble gas. Eleven electron barriers with those metals, seven of them Cr's, were then 0.77 eV off, or 0.43 without Cr on BN, which was 2.2 eV too low. Three more were stopped unfinished.", "properties": {"electron barrier": {"bar": "missed, with an error in a change of substrate of 0.63 eV, against a bar of 0.40 and 1.31 for predicting no change", "least_change_taken_as_resolved": "0.65 eV"}, "hole barrier": {"bar": "missed, with an error in a change of substrate of 0.80 eV, against a bar of 0.40 and 1.71 for predicting no change", "least_change_taken_as_resolved": "0.8 eV"}}, "failed": {"a barrier's change between two metals on one substrate": "an error of 0.44 eV, against a bar of 0.40 and 0.38 for predicting no change", "work of separation": "an error in a change of 1.04 J/m², against a bar of 0.45 and 0.54 for predicting no change"}}, "known_limit": "Against measurements of liquid metals on crystals with a gap, this method's works of separation did worse than predicting no change. They are those of ideal, clean faces, and can be many times the measured ones, above all on diamond, SiC and nitrides. Our DFT code often warns that a k-mesh, which is shifted off Γ, lacks the crystal's symmetry. For 107 bulk crystals with that warning, the HSE06 gaps were within 0.1 eV of VASP's. Its effect on the slabs is untested.", "warnings": ["Spin–orbit coupling may close or invert GeTe's gap, which these edges don't allow for, so they may be out by a few tenths of an eV.", "Nothing tests how far the two crystals would react in time, or whether this interface could be grown. Other faces, endings or oxygen contents can give very different values."], "caution": "Some of these results are doubtful; see the notes after them.", "substrate": {"formula": "GeTe", "space_group": "Fm-3m", "lattice_lengths_A": [5.945, 5.945, 5.945], "face": "(111)", "cells_in_the_ending": 2, "outer_planes_before_relaxing": "Ge, Te₂ at 1.7 Å", "on_the_relaxed_bare_face": "each element's outermost atom lies at a depth of 0.0 Å for Ge and 1.3 Å for Te", "hse06_gap_eV": 0.28, "r2scan_rvv10_gap_without_spin_orbit_coupling_eV": 0.12, "spin_orbit_coupling_included": true, "bare_ionisation_energy_eV": 4.43, "bare_electron_affinity_eV": 4.15}, "film": {"formula": "Hf5Al3N", "space_group": "P6_3/mcm", "lattice_lengths_A": [8.031, 8.031, 5.629], "face": "(0001)", "cells_in_the_ending": 1, "outer_planes_before_relaxing": "Hf₂N, Hf₃Al₃ at 1.4 Å, Hf₂N at 2.8 Å", "on_the_relaxed_bare_face": "each element's outermost atom lies at a depth of 0.0 Å for Hf, 0.3 Å for N and 1.3 Å for Al", "note": "The lattice lengths are the unstrained crystal's, and the bare levels the strained film's.", "bare_work_function_eV": 3.34}, "fit": "1 cell of Hf₅Al₃N(0001) on 4 of GeTe(111), with [2-1-10] along [01-1], in 61.2 Å² and 101 atoms; the film is strained by +4.7% and +4.7% in the plane and −3.8% along its normal", "values": {"electron_barrier_eV": 0.11, "hole_barrier_eV": 0.17, "work_of_separation_J_per_m2": 2.75, "shortest_distance_across_A": 2.51, "interface_dipole_eV": -0.92}, "standard_errors": {"electron_barrier_eV": 0.2, "hole_barrier_eV": 0.2, "interface_dipole_eV": 0.2}, "definitions": {"electron_barrier_eV": "The substrate's conduction edge less the Fermi level.", "hole_barrier_eV": "The Fermi level less the substrate's valence edge.", "work_of_separation_J_per_m2": "The energy to part the interface into two relaxed slabs, with the film still strained.", "shortest_distance_across_A": "The shortest distance between an atom of the substrate and one of the film.", "interface_dipole_eV": "How far joining raises the film's levels against the substrate's, from where a common vacuum level puts them.", "standard_errors": "Rough allowances for tied endings, a field in a slab, charge in r²SCAN's bands or a semimetal's gap on the k-mesh. They aren't statistical, and leave out the method's own error."}, "search": ["the learned potential PET-MAD, with D3's dispersion, relaxed 32 placings of 2 pairs of endings, and has a work of separation of 2.57 J/m² for this one", "GeTe(111) is made neutral by a partly filled outer plane, and ends, before relaxing and in 2 cells of its face, in Ge, Te₂ at 1.7 Å", "Hf₅Al₃N ends, before relaxing and in one cell of its face, in Hf₂N, Hf₃Al₃ at 1.4 Å, Hf₂N at 2.8 Å"], "other_endings": ["in the same DFT with Hf₅Al₃N ending in Hf₃Al₃, Hf₂N at 1.4 Å, Hf₃Al₃ at 2.8 Å, which ranks 0.96 J/m² behind: electron barrier 0.14 eV, hole barrier 0.14 eV, dipole +0.29 eV and work of separation 1.77 J/m², with a bare work function of 4.58 eV for Hf₅Al₃N and Hf–Ge nearest across (its joined cell's furthest atom, of Ge, moved 1.57 Å; less sure, for charge in r²SCAN's own bands and a rearranged joined cell)"], "bonding": "shortest distance across 2.51 Å (Al–Ge, the film's atom first); contacts within 1.17 times their covalent radii and 0.7 Å of both atoms' shortest: Al–Ge 3.3 per nm² at 2.51–2.64 Å, Hf–Ge 11.4 per nm² at 2.76–3.11 Å, Al–Te 1.6 per nm² at 2.88 Å, Hf–Te 9.8 per nm² at 2.90–3.21 Å", "structure": {"cell_A": [[4.204, 7.281, 0.0], [-8.407, 0.0, 0.0], [0.0, 0.0, 50.4]], "symbols": "Ge Te Te Ge Ge Te Te Ge Ge Te Te Ge Ge Te Te Ge Ge Te Te Ge Ge Te Te Ge Ge Te Te Ge Ge Te Te Ge Ge Te Te Ge Ge Te Te Ge Ge Te Te Ge Ge Te Te Ge Ge Te Te Ge Ge Te Te Ge Hf Hf Hf Al Al Al Hf Hf N Hf Hf Hf Al Al Al Hf Hf N Hf Hf Hf Al Al Al Hf Hf N Hf Hf Hf Al Al Al Hf Hf N Hf Hf Hf Al Al Al Hf Hf N", "substrate_atoms": 56, "positions_from_the_learned_potential_A": [[-2.09, 6.06, 6.82], [-4.19, 4.82, 8.19], [-2.1, 1.15, 8.21], [0.01, 0.04, 9.74], [-2.1, 3.71, 10.26], [-2.1, 6.01, 11.81], [-4.2, 2.41, 11.72], [-2.1, 1.21, 13.49], [-0.0, 4.85, 13.49], [-4.2, 7.28, 15.21], [-2.1, 3.64, 15.21], [-4.2, 2.43, 16.92], [-2.1, 6.07, 16.92], [-2.1, 1.21, 18.64], [-0.0, 4.85, 18.64], [-2.1, 3.64, 20.35], [4.2, 7.28, 20.35], [-4.2, 2.43, 22.07], [-2.1, 6.07, 22.07], [-4.2, 4.85, 23.79], [-2.1, 1.21, 23.79], [-2.06, 3.63, 25.63], [-4.17, 7.25, 25.45], [-2.16, 5.99, 27.14], [-4.28, 2.39, 27.02], [-4.25, 5.05, 28.94], [-1.77, 1.25, 29.54], [-1.84, 4.75, 31.01], [2.12, 6.06, 6.82], [0.01, 4.82, 8.19], [-6.3, 1.15, 8.21], [-4.2, 0.04, 9.74], [2.11, 3.71, 10.26], [2.1, 6.01, 11.81], [0.0, 2.41, 11.72], [-6.31, 1.21, 13.49], [-4.2, 4.85, 13.49], [0.0, 7.28, 15.21], [-6.31, 3.64, 15.21], [0.0, 2.43, 16.92], [2.1, 6.07, 16.92], [-6.31, 1.21, 18.64], [-4.2, 4.85, 18.64], [2.1, 3.64, 20.35], [-0.0, 7.28, 20.35], [0.0, 2.43, 22.07], [2.1, 6.07, 22.07], [0.0, 4.85, 23.79], [-6.31, 1.21, 23.79], [-6.27, 3.61, 25.54], [-4.23, 0.06, 25.46], [2.04, 6.37, 27.62], [-0.02, 2.56, 27.36], [0.0, 4.91, 28.86], [-5.9, 1.16, 29.56], [1.33, 3.24, 30.8], [-0.7, 3.13, 43.39], [-0.7, 6.44, 43.39], [2.17, 4.78, 43.39], [-2.27, 0.38, 43.58], [-6.48, 1.9, 43.58], [-3.07, 4.78, 43.58], [-3.94, 7.21, 42.47], [-3.94, 2.35, 42.48], [0.26, 4.78, 42.3], [1.19, 6.39, 40.86], [1.2, 3.16, 40.86], [-1.61, 4.78, 40.86], [-1.45, 1.81, 40.96], [-5.66, 0.47, 40.95], [-4.72, 4.78, 40.96], [-3.94, 2.35, 39.56], [-3.94, 7.21, 39.56], [0.26, 4.77, 39.55], [-0.68, 3.17, 38.19], [-0.66, 6.39, 38.19], [2.12, 4.77, 38.19], [-2.26, 0.41, 38.19], [-6.46, 1.86, 38.19], [-3.11, 4.78, 38.19], [-3.94, 7.2, 36.84], [-3.94, 2.35, 36.84], [0.26, 4.78, 36.84], [1.2, 6.41, 35.52], [1.19, 3.15, 35.51], [-1.59, 4.77, 35.53], [-1.42, 1.9, 35.59], [-5.66, 0.43, 35.41], [-4.74, 4.76, 35.45], [-3.75, 2.19, 33.99], [0.01, 0.07, 34.02], [0.26, 4.73, 34.08], [-0.7, 3.06, 32.86], [-0.58, 6.36, 32.8], [2.15, 4.86, 32.83], [-2.23, 0.5, 32.28], [-6.35, 1.73, 32.93], [-3.29, 4.84, 33.11], [-3.7, 6.96, 31.08], [-4.0, 2.95, 31.04], [1.12, 6.19, 31.75]], "relaxed_positions_A": [[-2.09, 6.06, 6.82], [-4.19, 4.82, 8.19], [-2.1, 1.15, 8.21], [0.01, 0.04, 9.74], [-2.1, 3.71, 10.26], [-2.1, 6.01, 11.81], [-4.2, 2.41, 11.72], [-2.1, 1.21, 13.49], [0.0, 4.85, 13.49], [-4.2, 7.28, 15.21], [-2.1, 3.64, 15.21], [-4.2, 2.43, 16.92], [-2.1, 6.07, 16.92], [-2.1, 1.21, 18.64], [0.0, 4.85, 18.64], [-2.1, 3.64, 20.35], [4.2, 7.28, 20.35], [-4.2, 2.43, 22.07], [-2.1, 6.07, 22.07], [-4.2, 4.85, 23.79], [-2.1, 1.21, 23.79], [-2.04, 3.62, 25.61], [-4.2, 7.23, 25.45], [-2.11, 6.05, 27.18], [-4.23, 2.44, 27.02], [-4.27, 5.05, 28.95], [-1.84, 1.19, 29.42], [-1.88, 4.69, 30.99], [2.12, 6.06, 6.82], [0.01, 4.82, 8.19], [-6.3, 1.15, 8.21], [-4.2, 0.04, 9.74], [2.11, 3.71, 10.26], [2.1, 6.01, 11.81], [0.0, 2.41, 11.72], [-6.31, 1.21, 13.49], [-4.2, 4.85, 13.49], [0.0, 7.28, 15.21], [-6.31, 3.64, 15.21], [0.0, 2.43, 16.92], [2.1, 6.07, 16.92], [-6.31, 1.21, 18.64], [-4.2, 4.85, 18.64], [2.1, 3.64, 20.35], [0.0, 7.28, 20.35], [0.0, 2.43, 22.07], [2.1, 6.07, 22.07], [0.0, 4.85, 23.79], [-6.31, 1.21, 23.79], [-6.28, 3.64, 25.55], [-4.23, 0.04, 25.47], [2.05, 6.27, 27.5], [0.01, 2.55, 27.39], [0.02, 4.86, 28.86], [-5.96, 1.15, 29.3], [1.28, 3.12, 30.85], [-0.71, 3.11, 43.38], [-0.71, 6.42, 43.39], [2.15, 4.76, 43.38], [-2.29, 0.36, 43.57], [-6.49, 1.88, 43.58], [-3.08, 4.76, 43.57], [-3.95, 7.19, 42.47], [-3.96, 2.33, 42.47], [0.24, 4.76, 42.29], [1.18, 6.37, 40.85], [1.18, 3.14, 40.85], [-1.62, 4.76, 40.85], [-1.47, 1.79, 40.95], [-5.67, 0.45, 40.95], [-4.73, 4.76, 40.95], [-3.96, 2.33, 39.55], [-3.95, 7.19, 39.55], [0.25, 4.75, 39.55], [-0.69, 3.15, 38.18], [-0.68, 6.37, 38.18], [2.11, 4.75, 38.18], [-2.27, 0.4, 38.18], [-6.47, 1.84, 38.18], [-3.12, 4.76, 38.18], [-3.96, 7.19, 36.83], [-3.96, 2.33, 36.83], [0.25, 4.76, 36.83], [1.17, 6.37, 35.55], [1.17, 3.11, 35.51], [-1.63, 4.74, 35.52], [-1.44, 1.85, 35.58], [-5.68, 0.45, 35.38], [-4.73, 4.76, 35.42], [-3.72, 2.2, 33.94], [-0.01, 0.05, 33.95], [0.24, 4.73, 34.06], [-0.74, 3.01, 32.9], [-0.61, 6.33, 32.81], [2.1, 4.83, 32.85], [-2.26, 0.46, 32.18], [-6.35, 1.72, 32.96], [-3.32, 4.82, 33.05], [-3.65, 7.06, 31.02], [-4.03, 2.87, 30.95], [1.07, 6.16, 31.73]], "largest_force_eV_per_A": 0.061}, "notes_on_the_results": {"warnings": ["GeTe's bare levels, and so the dipole, are those of its partly filled plane, and may be far from a real surface's. So may the line-up, where the crystals hardly bond.", "The Fermi level has reached r²SCAN's own conduction band, whose carriers hold it back, so the barriers are less sure. The edges are read just behind the relaxed atoms.", "The joined cell has rearranged, moving an atom of N in Hf₅Al₃N by 1.7 Å, and another search could end elsewhere.", "The crystals have begun to react or mix, and the values include that. These atoms have lost at least half of their shortest bonds to their own crystal, and are bonded to the other: 1 Hf of Hf₅Al₃N (from N to Ge)."]}, "run_times": ["structure search with the learned potential PET-MAD and D3 (101 atoms): 264 s on 16 vCPUs (AMD EPYC).", "r²SCAN+rVV10 potentials and edges of a bulk crystal in our DFT code (2 atoms): 3 s on 16 vCPUs (AMD EPYC).", "HSE06 band edges of a bulk crystal in our DFT code (2 atoms): 5 s on 16 vCPUs (AMD EPYC).", "r²SCAN+rVV10 relaxation of a slab in our DFT code, 5 runs (45 to 101 atoms): 40 to 262 s each on 16 vCPUs (AMD EPYC, Intel Xeon).", "r²SCAN+rVV10 single point of a slab in our DFT code, 2 runs (101 atoms): 347 to 500 s each on 60 vCPUs (AMD EPYC, Intel Xeon).", "r²SCAN+rVV10 single point of a slab in our DFT code, 3 runs (45 to 56 atoms): 78 to 121 s each on 16 vCPUs (AMD EPYC)."]}